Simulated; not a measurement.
{"formula": "Y5In2Ge", "space_group": "I4/mcm", "property": "magnetic ground state among collinear orders", "method": {"name": "r²SCAN", "program": "dft", "known_error": "On metals with no moment on V to Ni or in an f shell in our tests, it told rightly whether a magnet has a net moment or is an antiferromagnet in 4 of 7, gave moments to 7 of 18 that have no magnetic order, and made weak magnets' moments several times too large. Its competing phases and elements may have used any of our builds. Put on one zero, their energies agreed within 0.13 meV per atom in nine of ten, but about one magnetic run in fifty ended in another state."}, "notes": ["The moments are spins alone, and a site's is that within a sphere whose radius is about 0.4 of its atom's shortest bond.", "A label such as Y1 counts that element's sites, in the structure's order.", "The polarisation is averaged over about 0.1 eV."], "caution": "Some of these results are doubtful; see the notes after them.", "structure": {"cell": {"a": 7.951, "c": 14.029}, "sites": [["Y", "4c", 0, 0, 0], ["Y", "16l", 0.1646, 0.6646, 0.1531], ["In", "8h", 0.3699, 0.8699, 0], ["Ge", "4a", 0, 0, 0.25]], "relaxed_in": "r²SCAN", "starting_structure": "a guess, made by putting other elements into a known structure and scaling its cell"}, "values": {"magnetic_order": "ferromagnetic", "kind_of_order_is_decided_in_this_method": false, "net_moment_μB_per_formula_unit": 0.96, "magnetisation_T": 0.051, "site_moments_μB": {"Y1": 0.04, "Y2": 0.11, "Ge": -0.04}, "spin_polarisation_at_fermi_level_percent": 59, "list_of_orders": [{"order": "parallel spins", "energy_meV_per_magnetic_atom": 0}, {"order": "no moments", "energy_meV_per_magnetic_atom": 1.9}]}, "ground_state": {"method": "r²SCAN", "program": "dft", "energy_above_hull_meV_per_atom": 105}, "notes_on_the_results": {"notes": ["By their coarse meshes of k-points, the list's energies can be several meV off.", "The magnetic order is undecided, since the lowest states are too close to rank with confidence. One of them has no moments, and the values are for another. DFT often gives a metal weak moments that the real one lacks, so this one's may not be real.", "This is the lowest state found from seven collinear starts. The list's distances and energies, per magnetic atom, are from rougher runs with fewer k-points, on the structure relaxed from parallel spins. With the two compared states relaxed and with the full k-points, the best other state lies 1.2 meV per magnetic atom higher. The atoms that count as magnetic here are 4/5 of the Y."]}}